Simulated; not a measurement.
{"property": "local vibrational modes of a defect", "host": "α-quartz SiO₂", "formula": "SiO2", "defect": "Al on a site of Si paired with F on a site of O", "symbol": "Al_Si–F_O", "charge": "0", "space_group_of_the_host": "P3_221", "series": ["Local modes of Al on a site of Si paired with another defect, in α-quartz SiO₂", "Local modes of Al_Si–F_O in α-quartz SiO₂, by charge", "Local modes of Al_Si–F_O(0) across hosts"], "method": "Every value is calculated by DFT, and not measured, in the plane-wave PAW program VASP 6.6.1, and is in the meta-GGA r²SCAN unless it's under another method's name. The cell has 72 sites, on the lattice of r²SCAN in our DFT code, with one mean-value k-point, a cutoff of 500 eV and the PAW files Al, F_GW_new, O_GW_new and Si. Each run began with a rough one in PBEsol. The form and spin that it starts from were the lowest at this charge in HSE06, in a search of many sites, shapes and spins in our DFT code, on an earlier build, in which this charge is stable for some Fermi levels. That leaves out states whose carrier spreads into the host's bands. Such a search misses a lower form in about 4% of cases. r²SCAN relaxed that start, and moved each light atom (Al#2 and F#1) by ±0.02 Å along three axes. The other force constants began as the perfect supercell's in r²SCAN, with guessed springs for new bonds. Those that a local mode needs were then calculated, by further moves along it, until at least 95% of it lay along calculated moves. That analysis is by our own code. To compare methods, the screened hybrid HSE06 and the GGAs PBEsol and RPBE were each set to relax the defect in that cell, and to move one light atom there along its stiffest axis. All keep that one lattice. Each method's own would change its values. There is no dispersion term, spin–orbit coupling, temperature or zero-point expansion of the lattice.", "lab_check": "For modes of heavier atoms, r²SCAN passed a check against 45 measured lines in semiconductors, with none in an oxide. It found no mode for one. Its harmonic values of the rest were 2.0% off on average and 9% at worst, and its changes between defects in one host were 8% off, with the right sign in 269 of the 270 that were over 3%. HSE06 was about 2% off, and PBEsol and RPBE 3 to 4% too low. Over both H and heavier atoms, 45 isotope shifts were 4.6% off. Most of the measured lines were read in abstracts, reviews and tables, and no mode in a gap of the host's bands was among them.", "known_error": "In 95 defects in oxides, nitrides and other crystals with wide gaps, a cell of about twice this size changed local modes by 0.5% on average and 2.6% at most, but for one that relaxed otherwise. A 2×2×2 k-mesh changed those of about 120 defects by 0.2% on average and 3% at most. Harder PAW files at 950 eV changed 115 defects' modes by 0.5% on average and 7% at most. Moving every atom changed three defects' by at most 0.2%. A mode near a band's edge can count as local in one cell and not in another, and one can be missed if it's weakly localised, above all in a gap, or if it lies mostly on a displaced neighbour. Under 1,000 cm⁻¹ HSE06's values, which come from its forces, are now and then rough. ", "definitions": "A local mode here lies outside the perfect crystal's phonon bands (over 1% above their top, or in a gap and 2.5% clear of them), and has at least 30% of its kinetic energy on the light atoms and their neighbours. The defect's other atoms may have modes of their own, which are given apart, and only where they were calculated and lie over 2% above the bands. The point group is that of the atoms within about 3 Å of the defect, to 0.05 Å. Modes that it makes degenerate are given as one, at their mean, since the cell's shape and its k-points can split them, and can lower the point group too. Wavenumbers are harmonic unless they're called anharmonic, and are for each element's commonest isotope. Whether a mode shows in infrared absorption or Raman scattering isn't calculated. A light atom's force constants and own wavenumbers are with every other atom held, along its three principal axes, and aren't lines of a spectrum. Its quartiles are those of the wavenumbers among which its kinetic energy along that axis is shared once all atoms move. Inside the host's bands these are rough, since they rest mostly on the perfect crystal's force constants, and are no sharp lines. A small v is a vacancy.", "structure_in_r²SCAN": {"shape": "One F lies on a 2-fold site of O, with 1 Si at 1.66 Å and 1 Al at 1.90 Å. One Al lies on a 4-fold site of Si, with 3 O at 1.69 to 1.70 Å and 1 F at 1.90 Å. Those two atoms are 1.90 Å apart.", "point_group": "C1", "atoms_Å": {"F#1": "0.000 0.000 0.000", "Al#2": "1.167 -0.620 1.365", "Si#3": "-1.504 -0.245 -0.648", "O#4": "2.607 -0.800 0.503", "O#5": "0.373 -2.038 1.838", "O#6": "1.082 0.656 2.481"}, "largest_force_left_eV/Å": 0.007}, "electrons_in_r²SCAN": {"net_spin_μB": 0, "least_gap_within_one_spin_at_the_k_point_eV": 6.84, "energies_of_other_net_spins_above_it_unrelaxed_eV": {"2 μB": 6.95}}, "top_of_the_host's_phonon_bands_in_r²SCAN": "1226 cm⁻¹, from the force constants of a perfect cell of 144 sites. Those lack the long-range field of the longest longitudinal optical waves, which may lie higher, or in a gap. Without that field a gap among the optical bands can also close, and a mode in it then isn't listed.", "local_modes": "In r²SCAN none was found about Al#2 and F#1, whose motion is shared among the host's own modes, or only weakly localised.", "light_atoms_in_r²SCAN": [{"atom": "Al#2", "neighbours_Å": {"O#4": 1.688, "O#5": 1.693, "O#6": 1.698, "F#1": 1.9}, "principal_axes": [{"axis": "0.78 0.38 -0.50", "force_constant_eV/Å²": 42.5, "own_wavenumber_cm⁻¹": 655, "quartiles_cm⁻¹": [310, 620, 770]}, {"axis": "-0.09 0.86 0.51", "force_constant_eV/Å²": 38.5, "own_wavenumber_cm⁻¹": 623, "quartiles_cm⁻¹": [240, 590, 770]}, {"axis": "-0.62 0.35 -0.70", "force_constant_eV/Å²": 11.8, "own_wavenumber_cm⁻¹": 345, "quartiles_cm⁻¹": [190, 300, 380]}]}, {"atom": "F#1", "neighbours_Å": {"Si#3": 1.656, "Al#2": 1.9}, "angle_between_them_°": 142, "principal_axes": [{"axis": "-0.89 -0.07 -0.46", "force_constant_eV/Å²": 26.4, "own_wavenumber_cm⁻¹": 614, "quartiles_cm⁻¹": [480, 620, 750]}, {"axis": "-0.29 -0.69 0.66", "force_constant_eV/Å²": 6.46, "own_wavenumber_cm⁻¹": 304, "quartiles_cm⁻¹": [220, 290, 350]}, {"axis": "-0.36 0.72 0.59", "force_constant_eV/Å²": 3.83, "own_wavenumber_cm⁻¹": 234, "quartiles_cm⁻¹": [160, 180, 270]}]}], "own_wavenumber_of_Al#2_along_its_stiffest_axis": {"by_method_cm⁻¹": {"r²SCAN": 655, "HSE06": 657, "PBEsol": 637, "RPBE": 632}, "methods'_range_as_%_of_their_mean": 3.8}, "bonds_by_method_Å": {"mean from Al#2 to O#4, O#5 and O#6": {"r²SCAN": 1.693, "HSE06": 1.688, "PBEsol": 1.7, "RPBE": 1.704}, "F#1–Si#3": {"r²SCAN": 1.656, "HSE06": 1.649, "PBEsol": 1.664, "RPBE": 1.673}}, "host_crystal": {"primitive_cell_Å": ["4.9192 0.0000 0.0000", "-2.4596 4.2602 0.0000", "0.0000 0.0000 5.4160"], "supercell_matrices": {"72 sites": [[-1, -2, -1], [1, 2, -1], [2, 0, -1]]}}, "run_times": ["r²SCAN relaxation, force constants and local modes, in VASP, in the small cell (72 atoms): 4,575 s on 16 vCPUs (AMD EPYC).", "HSE06 relaxation and displacements, in VASP, in the small cell (72 atoms): 2,450 s on 16 vCPUs (AMD EPYC).", "PBEsol relaxation and displacements, in VASP, in the small cell (72 atoms): 322 s on 16 vCPUs (AMD EPYC).", "RPBE relaxation and displacements, in VASP, in the small cell (72 atoms): 208 s on 16 vCPUs (AMD EPYC).", "r²SCAN single point at another spin, in VASP, in the small cell (72 atoms): 130 s on 16 vCPUs (AMD EPYC)."]}